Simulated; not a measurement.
{"property": "nucleation of a metal on a surface: a small cluster, flat against heaped", "metal": "Mn", "atoms": 3, "substrate": "monolayer WS₂", "series": ["Mn clusters on monolayer WS₂, by the number of atoms", "Clusters of 3 atoms on monolayer WS₂, by the metal", "Clusters of 3 Mn atoms, by the substrate"], "slab": "It's one free-standing layer. Its cell has 48 atoms.", "method": "Plane-wave PAW DFT, with a dipole correction, a 2×2 k-mesh and 0.03 eV of Gaussian smearing, from which the energies are extrapolated to none. r²SCAN+rVV10 (cutoff 510 eV) chose the structures. PBEsol (420 eV) and rev-vdW-DF2 (420 eV) relaxed those again wherever they give a value, with no wider search. Each of these has its own lattice constant. In the DFT code each final energy had a search for lower electronic states with collinear spins, which doesn't try every magnetic order. There is no spin–orbit, zero-point or thermal term, and no vibrations were calculated. The free atom is in each method's lowest state, which needn't be the real atom's.", "search": "The learned potentials PET-MAD-S v1.6.0 and PET-OMat-S v1.0.0 (with D3) and a third one relaxed 370 random, grown and altered starts, and any that split or came within 4.3 Å of its periodic image was dropped. r²SCAN+rVV10 at 450 eV on a 1×1 k-mesh shifted off Γ began to relax 18 of their low structures, and went on with 7, of which 4 had the full settings. A potential also chose some of the relaxations' steps, but every structure here ends on DFT's own forces (at most 0.06 eV/Å, or 0.08 in the other relaxed methods). In PBEsol and rev-vdW-DF2 the lone adatom is a lower one, at another site or spin than the one that is printed, from a separate search for its diffusion in the same cell. The clusters had no such search, so that is left out of the agreement on the binding's sign.", "definitions": "A cluster is heaped if an atom sits on top of others, or stands over 1.2 Å above one and clearly further from the slab, so an upright one counts. Any other is called flat, and can be tilted, puckered or even three-dimensional. Either may be a saddle. One under which a bond of the slab has parted counts apart, as reacted. Reactions, alloying and defects weren't searched for. But for their difference, the energies are of the lower of flat and heaped, and a positive binding is a gain.", "known_errors": "This method missed our own marks against measurements. In r²SCAN+rVV10, dimers' binding on metals had a median error of 47% (0.09 eV; always guessing the measured median gives 34%), too strong in 6 of 14, with the right sign in 10 of 11 changes over 0.1 eV. Lone atoms' binding, nearly all on metals, had a median error of 26% (0.53 eV; always guessing the measured median gives 15%), too strong in 21 of 26, with the right sign in 48 of 62 changes over 0.1 eV. Whether the flat cluster of six is the lower gave the observed wetting in 50 of 59 pairs, and wrongly said 'wets' in 9 and 'does not wet' in 0, while guessing that metals alone are wetted gets 50. No nitride, silica or passivated face was among these. A search of twice the effort from another seed, on 25 random pairs of this sort, ended over 0.1 eV lower for 8 of 129 structures and as much higher for 1 (by at most 1.2 eV, or 11% of that one's binding against free atoms). It found 6 forms that the first hadn't, and missed 3. With a denser mesh (and a metal one layer thicker) or a wider sheet, the binding per atom of 12 clusters of four against free atoms moved by at most 0.09 eV (2%). Heaped less flat moved by at most 0.11 eV (10% of its mean size), but for one case whose new search missed the lowest heap, by 2.0 eV.", "doubts": ["Some of these results are doubtful; see the notes after them."], "energies_eV": {"heaped less flat, for the whole cluster (positive if flat is lower)": {"r²SCAN+rVV10": 0.64, "PBEsol": -0.52, "rev-vdW-DF2": -0.49}, "binding per atom, against lone adatoms": {"r²SCAN+rVV10": 0.75, "PBEsol": 0.79, "rev-vdW-DF2": 0.84}, "binding of the last atom, against a lone adatom": {"r²SCAN+rVV10": 1.42, "PBEsol": 1.41, "rev-vdW-DF2": 1.85}, "binding per atom, against free atoms": {"r²SCAN+rVV10": 1.4, "PBEsol": 2.02, "rev-vdW-DF2": 1.56}}, "agreement_on_the_sign": {"heaped less flat, for the whole cluster (positive if flat is lower)": "the methods disagree"}, "changes_of_form": ["The methods' values for the heaped cluster are of unlike magnetic states, whose atoms' moments sum to 8.4 μB in r²SCAN+rVV10, 0.8 μB in PBEsol and 1.0 μB in rev-vdW-DF2."], "structures_in_r²SCAN+rVV10": {"surface_cell_ang": [[12.68, 0.0], [6.34, 10.98]], "flat": {"shape": "planar", "raised_atoms": 0, "distances_between_neighbours_ang": [2.81, 2.81, 2.81], "each_atom's_nearest_in_the_slab_ang": ["S 2.48, S 2.70, S 2.70", "S 2.48, S 2.70, S 2.70", "S 2.48, S 2.70, S 2.70"], "heights_over_the_clean_slab's_highest_atom_but_H_ang": [1.9, 1.9, 1.9], "largest_move_of_a_slab_atom_but_H_ang": 0.04, "bader_charge_e": 1.42, "atoms'_Hirshfeld_moments_muB": [4.7, 4.7, 4.7], "moment_of_the_cell_muB": 15.0, "highest_filled_and_lowest_empty_level_on_the_mesh_from_the_vacuum_eV": [-4.17, -3.59], "binding_within_the_cluster_lifted_off_and_frozen_eV": 1.97, "binding_of_that_frozen_cluster_to_the_slab_eV": 2.22, "distance_to_its_periodic_image_ang": 9.9, "atoms_from_its_middle_ang": ["Mn 0.00 1.62 0.00", "Mn 1.41 -0.81 0.00", "Mn -1.41 -0.81 0.00"], "nearest_slab_atoms_ang": ["S 0.00 0.00 -1.87", "S -3.16 -0.01 -1.88", "S -1.57 2.74 -1.88", "S -1.59 -2.74 -1.88", "S 1.58 2.74 -1.88", "S 1.59 -2.74 -1.88", "S 3.17 -0.01 -1.88"]}, "heaped": {"shape": "planar", "raised_atoms": 1, "distances_between_neighbours_ang": [2.32, 2.43, 3.16], "each_atom's_nearest_in_the_slab_ang": ["S 2.14, S 2.18, S 2.22", "S 3.42", "S 2.49, S 2.66"], "heights_over_the_clean_slab's_highest_atom_but_H_ang": [1.14, 3.26, 2.07], "largest_move_of_a_slab_atom_but_H_ang": 0.14, "bader_charge_e": 1.14, "atoms'_Hirshfeld_moments_muB": [1.6, -5.1, -4.9], "moment_of_the_cell_muB": -9.0, "highest_filled_and_lowest_empty_level_on_the_mesh_from_the_vacuum_eV": [-3.79, -3.14], "binding_within_the_cluster_lifted_off_and_frozen_eV": 1.38, "binding_of_that_frozen_cluster_to_the_slab_eV": 2.17, "distance_to_its_periodic_image_ang": 10.1, "atoms_from_its_middle_ang": ["Mn -0.16 0.59 -1.02", "Mn -1.10 0.57 1.11", "Mn 1.26 -1.16 -0.09"], "nearest_slab_atoms_ang": ["S 1.43 1.60 -2.06", "S -0.23 -1.31 -2.07", "S -1.83 1.59 -2.07", "W -0.22 0.63 -3.67", "S 2.96 -1.20 -2.14"]}}, "lone_adatom": {"binding_against_the_free_atom_eV": {"r²SCAN+rVV10": 0.65, "PBEsol": 1.24, "rev-vdW-DF2": 0.73}, "in_r²SCAN+rVV10": {"each_atom's_nearest_in_the_slab_ang": ["S 2.48, S 2.50, S 2.57"], "heights_over_the_clean_slab's_highest_atom_but_H_ang": [1.73], "largest_move_of_a_slab_atom_but_H_ang": 0.06, "bader_charge_e": 0.66, "atoms'_Hirshfeld_moments_muB": [5.1], "moment_of_the_cell_muB": 5.0, "highest_filled_and_lowest_empty_level_on_the_mesh_from_the_vacuum_eV": [-3.86, -3.67]}}, "free_atom's_unpaired_electrons": {"r²SCAN+rVV10": 5.0, "PBEsol": 5.0, "rev-vdW-DF2": 5.0, "HSE06+D3(BJ)": 5.0}, "clean_slab_in_r²SCAN+rVV10": {"band_edges_from_the_vacuum_on_a_3x3_mesh_through_Gamma_eV": [-5.95, -3.98]}, "other_runs": "Those of the lone adatom, the clean slab and the other references are in this pair's record of two atoms, and each smaller cluster's in its own.", "notes_on_the_results": {"doubts": ["With 2 Mn a reacted structure lies lower in r²SCAN+rVV10, so the intact ones that the energies use are only metastable.", "The program questioned the state or energy of the heaped cluster of 2 in HSE06+D3(BJ) (dispersion_reference_change)."]}, "run_times": ["relaxations with a learned potential, and not DFT, 4 runs (51 atoms): 1 to 4 s each on one shared H100.", "search for a cluster's structures on the learned potential PET-MAD-S v1.6.0 (51 atoms): 323 s on 8 vCPUs (AMD EPYC).", "search for a cluster's structures on the learned potential PET-OMat-S v1.0.0 (51 atoms): 257 s on 8 vCPUs (AMD EPYC).", "r²SCAN+rVV10 points of a first look at a cluster, in the DFT code, 7 runs (51 atoms): 74 to 272 s each on 8 vCPUs (AMD EPYC, AMD EPYC 9755, Intel Xeon).", "r²SCAN+rVV10 points of a first look at a cluster (first steps chosen on PET-MAD-S v1.6.0, corrected to them), in the DFT code, 4 runs (51 atoms): 144 to 367 s each on 8 vCPUs (AMD EPYC 9755, Intel Xeon).", "r²SCAN+rVV10 points of a first look at a cluster (first steps chosen on PET-OMat-S v1.0.0, corrected to them), in the DFT code, 7 runs (51 atoms): 135 to 683 s each on 8 vCPUs (AMD EPYC, AMD EPYC 9755, Intel Xeon).", "r²SCAN+rVV10 points that relax a cluster, in the DFT code (51 atoms): 126 s on 8 vCPUs (AMD EPYC).", "r²SCAN+rVV10 points that relax a cluster (first steps chosen on PET-OMat-S v1.0.0, corrected to them), in the DFT code, 6 runs (51 atoms): 98 to 1,629 s each on 8 vCPUs (AMD EPYC, Intel Xeon).", "r²SCAN+rVV10 points that relax a cluster, with the search for lower states (first steps chosen on PET-OMat-S v1.0.0, corrected to them), in the DFT code, 3 runs (51 atoms): 586 to 916 s each on 16 vCPUs (AMD EPYC, Intel Xeon, Intel Xeon 6975P-C).", "r²SCAN+rVV10 points that relax a cluster, with the search for lower states, in the DFT code (51 atoms): 1,575 s on 16 vCPUs (Intel Xeon).", "PBEsol points that relax a cluster, with the search for lower states (first steps chosen on PET-OMat-S v1.0.0, corrected to them), in the DFT code, 2 runs (51 atoms): 205 to 1,223 s each on 16 vCPUs (Intel Xeon, Intel Xeon 6975P-C).", "rev-vdW-DF2 points that relax a cluster, with the search for lower states (first steps chosen on PET-OMat-S v1.0.0, corrected to them), in the DFT code, 2 runs (51 atoms): 914 to 963 s each on 16 vCPUs (Intel Xeon, Intel Xeon 6975P-C).", "r²SCAN+rVV10 single points of a cluster lifted off its slab, with the search for lower states, in the DFT code, 2 runs (3 atoms): 163 to 216 s each on 8 vCPUs (AMD EPYC 9755).", "PBEsol points that relax a cluster, with the search for lower states, in the DFT code (51 atoms): 423 s on 16 vCPUs (Intel Xeon).", "rev-vdW-DF2 points that relax a cluster, with the search for lower states, in the DFT code (51 atoms): 528 s on 16 vCPUs (AMD EPYC 9755)."]}